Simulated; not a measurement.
{"material": "Fm-3m Ag(111) on I-42d CuAlS₂(110)", "family": "metals on semiconductors and insulators", "design": {"substrate": "CuAlS2", "film": "Ag", "fit": 1}, "method": "One abrupt interface between two stoichiometric slabs in vacuum, at 0 K, with the film strained to the substrate. Indices are on the axes of each space group's standard setting. Each crystal was relaxed beforehand in r²SCAN+rVV10 in VASP. The learned potential PET-MAD ranked its faces and endings, and with D3 chose the arrangement, and but for magnetic metals and some other magnets set the film's thinning and inner displacements and each slab's far face, which DFT holds as they are. r²SCAN+rVV10 in our DFT code (PAW, 480 eV, dipole correction) relaxed up to 6 Å on each side of the interface, and the same atoms of each slab alone, for up to three pairs of endings. The values are those of the pair with the highest work of separation less the cost of its two cuts, which is the potential's less what the bare slabs gain in DFT. Band edges are those of the unstrained bulk crystals in HSE06, plus any spin–orbit shift from r²SCAN in VASP, lined up by the atoms' potentials in each slab's middle, and followed to the interface along any field there.", "check_against_measurements": {"summary": "The barriers were compared with published measurements on 249 pairs, whatever face was measured and with a pair's two barriers related by its measured gap, and were 0.45 eV off for electrons and 0.53 for holes (root mean square), with the largest misses on wide gaps. Their differences between two substrates under one metal beat predicting none, though for electrons only narrowly without the gaps of over 5 eV, but those between two metals on one substrate didn't: they were 0.44 eV off against 0.38, though 70% of those measured at 0.2 eV or more had the right sign. The works were compared with those of 62 pairs, mostly from liquid drops on ceramics or glass and then raised by 28% (the median by which the solid metals' calculated surface energies exceed their liquids' measured surface tensions), and were 0.76 J/m² too high on average, most of all on nitrides, SiC and diamond, and their differences were worse than predicting none (1.04 against 0.54 J/m²). The dipole is unchecked. Where two metals' barriers were calculated to differ by 0.65 eV or more, the measured difference was typically a third of that, so a ranking of metals is the calculation's, and may not hold in real contacts. The 25 electron barriers that were calculated at 0.6 eV or less, with 1.5 eV or more for holes, were 0.5 eV too low on average. About a fifth of the library was added after this comparison: most of its magnets, ordered alloys and semimetals, every crystal of over 24 atoms, and those with Pr, Nd or a noble gas. Eleven electron barriers with those metals, seven of them Cr's, were then 0.77 eV off, or 0.43 without Cr on BN, which was 2.2 eV too low. Three more were stopped unfinished.", "properties": {"electron barrier": {"bar": "missed, with an error in a change of substrate of 0.63 eV, against a bar of 0.40 and 1.31 for predicting no change", "least_change_taken_as_resolved": "0.65 eV"}, "hole barrier": {"bar": "missed, with an error in a change of substrate of 0.80 eV, against a bar of 0.40 and 1.71 for predicting no change", "least_change_taken_as_resolved": "0.8 eV"}}, "failed": {"a barrier's change between two metals on one substrate": "an error of 0.44 eV, against a bar of 0.40 and 0.38 for predicting no change", "work of separation": "an error in a change of 1.04 J/m², against a bar of 0.45 and 0.54 for predicting no change"}}, "warnings": ["Nothing tests how far the two crystals would react in time, or whether this interface could be grown. Other faces, endings or oxygen contents can give very different values."], "caution": "Some of these results are doubtful; see the notes after them.", "substrate": {"formula": "CuAlS2", "space_group": "I-42d", "lattice_lengths_A": [5.277, 5.277, 10.446], "face": "(110)", "cells_in_the_ending": 1, "outer_planes_before_relaxing": "CuAlS₂, CuAlS₂ at 1.9 Å", "on_the_relaxed_bare_face": "each element's outermost atom lies at a depth of 0.0 Å for S, 0.9 Å for Cu and 0.9 Å for Al", "hse06_gap_eV": 3.14, "r2scan_rvv10_gap_without_spin_orbit_coupling_eV": 2.24, "spin_orbit_coupling_included": true, "bare_ionisation_energy_eV": 6.41, "bare_electron_affinity_eV": 3.27}, "film": {"formula": "Ag", "space_group": "Fm-3m", "lattice_lengths_A": [4.083, 4.083, 4.083], "face": "(111)", "cells_in_the_ending": 1, "outer_planes_before_relaxing": "Ag, Ag at 2.4 Å", "note": "The lattice lengths are the unstrained crystal's, and the bare levels the strained film's.", "bare_work_function_eV": 4.54}, "fit": "11 cells of Ag(111) on 2 of CuAlS₂(110), with [2-31] along [1-10], in 78.0 Å² and 135 atoms; the film is strained by +2.1% and −3.8% in the plane and +0.9% along its normal", "values": {"electron_barrier_eV": 1.74, "hole_barrier_eV": 1.4, "work_of_separation_J_per_m2": 0.9, "shortest_distance_across_A": 2.59, "interface_dipole_eV": -0.47}, "standard_errors": {}, "definitions": {"electron_barrier_eV": "The substrate's conduction edge less the Fermi level.", "hole_barrier_eV": "The Fermi level less the substrate's valence edge.", "work_of_separation_J_per_m2": "The energy to part the interface into two relaxed slabs, with the film still strained.", "shortest_distance_across_A": "The shortest distance between an atom of the substrate and one of the film.", "interface_dipole_eV": "How far joining raises the film's levels against the substrate's, from where a common vacuum level puts them."}, "search": ["the learned potential PET-MAD, with D3's dispersion, relaxed 32 placings, and has a work of separation of 0.91 J/m² for this one", "CuAlS₂ ends, before relaxing and in one cell of its face, in CuAlS₂, CuAlS₂ at 1.9 Å"], "other_endings": [], "bonding": "shortest distance across 2.59 Å (Ag–S, the film's atom first); contacts within 1.17 times their covalent radii and 0.7 Å of both atoms' shortest: Ag–S 7.7 per nm² at 2.59–2.88 Å, Ag–Al 7.7 per nm² at 2.61–2.96 Å, Ag–Cu 3.8 per nm² at 2.66–2.86 Å", "structure": {"cell_A": [[4.338, 6.073, 0.0], [-8.5, 6.073, 0.0], [0.0, 0.0, 43.2]], "symbols": "S Cu Al S S Cu Al S S Cu Al S S Cu Al S S Cu Al S S Cu Al S S Cu Al S S Cu Al S S Cu Al S S Cu Al S S Cu Al S S Cu Al S S Cu Al S S Cu Al S S Cu Al S S Cu Al S S Cu Al S S Cu Al S S Cu Al S S Cu Al S Ag Ag Ag Ag Ag Ag Ag Ag Ag Ag Ag Ag Ag Ag Ag Ag Ag Ag Ag Ag Ag Ag Ag Ag Ag Ag Ag Ag Ag Ag Ag Ag Ag Ag Ag Ag Ag Ag Ag Ag Ag Ag Ag Ag Ag Ag Ag Ag Ag Ag Ag Ag Ag Ag Ag", "substrate_atoms": 80, "positions_from_the_learned_potential_A": [[-1.0, 5.33, 7.13], [-5.64, 6.25, 8.05], [-3.41, 9.49, 8.06], [-5.28, 8.42, 7.51], [0.04, 2.18, 9.32], [-1.89, 5.83, 9.16], [2.13, 3.02, 9.34], [2.25, 5.28, 9.41], [-5.29, 8.34, 11.2], [-3.12, 9.09, 11.16], [-5.27, 6.08, 11.2], [-0.98, 5.32, 11.23], [2.21, 5.33, 13.05], [2.17, 3.04, 13.07], [-2.08, 6.07, 13.07], [0.01, 2.26, 13.1], [-1.03, 5.29, 14.92], [-5.29, 6.07, 14.94], [-3.12, 9.11, 14.94], [-5.25, 8.37, 14.97], [0.04, 2.3, 16.78], [-2.08, 6.07, 16.81], [2.17, 3.04, 16.81], [2.18, 5.29, 16.83], [-5.28, 8.33, 18.65], [-3.12, 9.11, 18.67], [-5.29, 6.07, 18.67], [-1.0, 5.33, 18.7], [2.2, 5.32, 20.52], [-6.32, 9.09, 20.55], [-2.07, 6.08, 20.55], [0.01, 2.27, 20.54], [-1.06, 5.3, 22.43], [-5.22, 6.11, 22.37], [-3.14, 9.11, 22.35], [-5.26, 8.38, 22.45], [0.09, 2.33, 24.17], [4.17, 6.18, 23.94], [-6.21, 9.17, 24.37], [2.14, 5.36, 24.28], [-7.42, 5.33, 7.13], [0.78, 6.25, 8.05], [-1.33, 3.42, 8.06], [-3.2, 2.35, 7.51], [-2.04, 8.26, 9.32], [-3.97, 11.91, 9.16], [0.05, 9.09, 9.34], [-4.16, 5.28, 9.41], [1.13, 8.34, 11.2], [-1.04, 3.02, 11.16], [1.15, 6.08, 11.2], [-7.4, 5.32, 11.23], [-4.21, 5.33, 13.05], [0.09, 9.11, 13.07], [4.34, 6.07, 13.07], [-2.07, 8.33, 13.1], [-3.11, 11.37, 14.92], [1.13, 6.07, 14.94], [-1.04, 3.04, 14.94], [-3.17, 2.3, 14.97], [-2.04, 8.37, 16.78], [4.34, 6.07, 16.81], [0.09, 9.11, 16.81], [-4.24, 5.29, 16.83], [1.14, 8.33, 18.65], [-1.04, 3.04, 18.67], [1.13, 6.07, 18.67], [-7.42, 5.33, 18.7], [-4.2, 5.31, 20.5], [0.11, 9.09, 20.55], [-0.01, 0.01, 20.52], [-2.06, 8.33, 20.53], [-7.39, 5.3, 22.33], [1.1, 6.08, 22.38], [-1.06, 3.04, 22.38], [-3.18, 2.28, 22.44], [-2.07, 8.29, 24.14], [-2.47, 6.05, 24.09], [0.12, 9.0, 24.37], [-4.5, 5.19, 24.32], [-2.3, 6.91, 36.07], [-1.59, 8.41, 33.68], [-0.51, 7.16, 31.32], [-2.15, 7.0, 28.97], [-1.4, 8.51, 26.71], [-1.94, 4.15, 36.07], [-1.23, 5.65, 33.68], [-0.15, 4.4, 31.32], [-1.76, 4.24, 28.95], [-1.05, 5.74, 26.56], [0.05, 8.57, 36.07], [-3.58, 3.99, 33.68], [-2.5, 2.74, 31.32], [0.22, 8.67, 28.99], [-3.33, 4.06, 26.62], [0.77, 3.04, 36.07], [1.49, 4.55, 33.68], [-5.93, 9.36, 31.32], [0.92, 3.14, 28.98], [1.63, 4.67, 26.72], [-1.58, 1.39, 36.07], [-0.86, 2.89, 33.68], [0.22, 1.63, 31.32], [-1.44, 1.48, 28.92], [-0.7, 2.98, 26.58], [0.41, 5.8, 36.07], [1.12, 7.31, 33.68], [2.2, 6.05, 31.32], [0.57, 5.92, 28.96], [1.24, 7.43, 26.4], [-5.01, 8.01, 36.07], [-4.3, 9.51, 33.68], [-3.22, 8.26, 31.32], [-4.81, 8.11, 28.98], [-4.15, 9.59, 26.49], [-7.36, 6.36, 36.07], [-6.65, 7.86, 33.68], [-5.57, 6.6, 31.32], [-7.19, 6.46, 28.95], [-6.4, 7.96, 26.67], [3.12, 4.7, 36.07], [3.84, 6.2, 33.68], [-3.58, 11.02, 31.32], [3.3, 4.79, 28.99], [-0.28, 0.21, 26.64], [-4.65, 5.25, 36.07], [-3.94, 6.75, 33.68], [-2.86, 5.5, 31.32], [-4.5, 5.35, 28.93], [-3.76, 6.84, 26.54], [-2.66, 9.67, 36.07], [-6.29, 5.1, 33.68], [-5.21, 3.84, 31.32], [-2.51, 9.78, 28.93], [-6.17, 5.21, 26.5]], "relaxed_positions_A": [[-1.0, 5.33, 7.13], [-5.64, 6.25, 8.05], [-3.41, 9.49, 8.06], [-5.28, 8.42, 7.51], [0.04, 2.18, 9.32], [-1.89, 5.83, 9.16], [2.13, 3.02, 9.34], [2.25, 5.28, 9.41], [-5.29, 8.34, 11.2], [-3.12, 9.09, 11.16], [-5.27, 6.08, 11.2], [-0.98, 5.32, 11.23], [2.21, 5.33, 13.05], [2.17, 3.04, 13.07], [-2.08, 6.07, 13.07], [0.01, 2.26, 13.1], [-1.03, 5.29, 14.92], [-5.29, 6.07, 14.94], [-3.12, 9.11, 14.94], [-5.25, 8.37, 14.97], [0.04, 2.3, 16.78], [-2.08, 6.07, 16.81], [2.17, 3.04, 16.81], [2.18, 5.29, 16.83], [-5.28, 8.33, 18.65], [-3.12, 9.11, 18.67], [-5.29, 6.07, 18.67], [-1.0, 5.33, 18.7], [2.2, 5.32, 20.51], [-6.33, 9.1, 20.55], [-2.07, 6.07, 20.55], [0.01, 2.27, 20.55], [-1.07, 5.3, 22.44], [-5.24, 6.1, 22.38], [-3.13, 9.11, 22.35], [-5.25, 8.38, 22.44], [0.11, 2.31, 24.18], [4.17, 6.13, 24.02], [-6.19, 9.17, 24.37], [2.11, 5.34, 24.25], [-7.42, 5.33, 7.13], [0.78, 6.25, 8.05], [-1.33, 3.42, 8.06], [-3.2, 2.35, 7.51], [-2.04, 8.26, 9.32], [-3.97, 11.91, 9.16], [0.05, 9.09, 9.34], [-4.16, 5.28, 9.41], [1.13, 8.34, 11.2], [-1.04, 3.02, 11.16], [1.15, 6.08, 11.2], [-7.4, 5.32, 11.23], [-4.21, 5.33, 13.05], [0.09, 9.11, 13.07], [4.34, 6.07, 13.07], [-2.07, 8.33, 13.1], [-3.11, 11.37, 14.92], [1.13, 6.07, 14.94], [-1.04, 3.04, 14.94], [-3.17, 2.3, 14.97], [-2.04, 8.37, 16.78], [4.34, 6.07, 16.81], [0.09, 9.11, 16.81], [-4.24, 5.29, 16.83], [1.14, 8.33, 18.65], [-1.04, 3.04, 18.67], [1.13, 6.07, 18.67], [-7.42, 5.33, 18.7], [-4.2, 5.32, 20.5], [0.1, 9.1, 20.55], [-0.01, 0.01, 20.53], [-2.06, 8.33, 20.53], [-7.41, 5.3, 22.34], [1.09, 6.07, 22.37], [-1.05, 3.04, 22.4], [-3.17, 2.29, 22.44], [-2.05, 8.31, 24.15], [-2.46, 6.07, 24.15], [0.14, 9.01, 24.38], [-4.5, 5.21, 24.33], [-2.32, 6.87, 36.08], [-1.61, 8.37, 33.7], [-0.53, 7.11, 31.34], [-2.16, 6.99, 28.98], [-1.41, 8.52, 26.72], [-1.96, 4.11, 36.08], [-1.25, 5.61, 33.7], [-0.17, 4.35, 31.34], [-1.76, 4.24, 28.98], [-1.06, 5.75, 26.6], [0.03, 8.52, 36.08], [-3.6, 3.95, 33.7], [-2.52, 2.7, 31.34], [0.22, 8.66, 29.0], [-3.33, 4.07, 26.66], [0.75, 3.0, 36.08], [1.46, 4.5, 33.7], [-5.96, 9.32, 31.34], [0.92, 3.13, 28.98], [1.62, 4.71, 26.71], [-1.6, 1.35, 36.08], [-0.89, 2.85, 33.7], [0.19, 1.59, 31.34], [-1.44, 1.48, 28.93], [-0.7, 2.99, 26.58], [0.39, 5.76, 36.08], [1.1, 7.26, 33.7], [2.18, 6.01, 31.34], [0.57, 5.92, 28.98], [1.23, 7.44, 26.42], [-5.04, 7.97, 36.08], [-4.32, 9.47, 33.7], [-3.24, 8.22, 31.34], [-4.82, 8.1, 29.0], [-4.16, 9.6, 26.48], [-7.39, 6.31, 36.08], [-6.68, 7.82, 33.7], [-5.59, 6.56, 31.34], [-7.18, 6.45, 28.97], [-6.39, 7.97, 26.68], [3.1, 4.66, 36.08], [3.81, 6.16, 33.7], [-3.61, 10.98, 31.34], [3.28, 4.79, 29.0], [-0.28, 0.21, 26.68], [-4.67, 5.21, 36.08], [-3.96, 6.71, 33.7], [-2.88, 5.46, 31.34], [-4.5, 5.34, 28.95], [-3.76, 6.84, 26.59], [-2.69, 9.63, 36.08], [-6.31, 5.06, 33.7], [-5.23, 3.8, 31.34], [-2.52, 9.78, 28.94], [-6.17, 5.21, 26.51]], "largest_force_eV_per_A": 0.026}, "notes_on_the_results": {"known_limit": "Against measurements of liquid metals on crystals with a gap, this method's works of separation did worse than predicting no change. They are those of ideal, clean faces, and can be many times the measured ones, above all on diamond, SiC and nitrides. Our DFT code often warns that a k-mesh, which is shifted off Γ, lacks the crystal's symmetry. For 107 bulk crystals with that warning, the HSE06 gaps were within 0.1 eV of VASP's. Its effect on the slabs is untested. "}, "run_times": ["structure search with the learned potential PET-MAD and D3 (135 atoms): 201 s on 16 vCPUs (AMD EPYC).", "r²SCAN+rVV10 potentials and edges of a bulk crystal in our DFT code (8 atoms): 6 s on 16 vCPUs (AMD EPYC).", "HSE06 band edges of a bulk crystal in our DFT code (8 atoms): 15 s on 16 vCPUs (AMD EPYC).", "r²SCAN+rVV10 relaxation of a slab in our DFT code, 3 runs (55 to 135 atoms): 35 to 164 s each on 16 vCPUs (AMD EPYC, Intel Xeon).", "r²SCAN+rVV10 single point of a slab in our DFT code, 3 runs (55 to 135 atoms): 57 to 333 s each on 16 vCPUs (AMD EPYC, Intel Xeon)."]}